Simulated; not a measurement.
{"series": "On GaF₃(01-12) at its fivefold site, one Ga atom takes one NH₃ after another", "what_changes": "their number", "about": "These values are gathered from the members' own records, and the series may have further members that aren't given here. A pair of members is compared in the methods that have both. The methods disagree on it if two put it in opposite orders, each by more than any stated margin, and it's otherwise too close to tell if one is within that margin. Signs are counted likewise. A percentage is null where the mean size is within the margin. Agreement between methods doesn't show that they're right.", "quantities": [{"quantity": "the energy to take up the last ligand, in eV", "methods_and_checks": ["A model of a step in thermal atomic layer etching. Materials and reagents are varied systematically, so this pair needn't be a known or workable etch. Each value is the energy of its equation's right side less the left, so a large positive one is a very unfavourable step. What isn't in square brackets is a gas. Each gas is the one written molecule, though some would condense or form dimers, as those of Al and Ga do strongly. Plane-wave PAW DFT, with no zero-point terms. Learned potentials proposed the structures, r²SCAN+rVV10 converged them, and any other method is a single point on those. RPBE has no dispersion term, so can put a state that dispersion binds, as it does a large adsorbed molecule, far too high. This sort of step hasn't been checked against measurements on surfaces. With two or more ligands on the atom, one search alone can miss a far lower form. "], "members": [{"member": "1", "note": "[surface] + NH₃ → [Ga with 1 NH₃].", "r²SCAN+rVV10": -2.54, "HSE06-D3(BJ)": -2.41, "rev-vdW-DF2": -2.3, "RPBE": -1.66, "ωB97M-V": -2.46}, {"member": "2", "note": "[Ga with 1 NH₃] + NH₃ → [Ga with 2 NH₃]. By a learned potential, the surface with 2 NH₃ on its Ga atom is metastable by about 1.9 eV.", "r²SCAN+rVV10": -0.37, "HSE06-D3(BJ)": -0.23, "rev-vdW-DF2": -0.31, "RPBE": 0.33, "ωB97M-V": -0.29}], "agreement": {"margin": 0.03, "all methods but RPBE": {"on_each_member's_sign": {"agree": 2, "disagree": 0}, "on_each_pair's_order": {"agree": 1, "disagree": 0}}, "all methods": {"on_each_member's_sign": {"agree": 1, "disagree": 1}, "on_each_pair's_order": {"agree": 1, "disagree": 0}}, "HSE06-D3(BJ) against r²SCAN+rVV10": {"on_each_member's_sign": {"agree": 2, "disagree": 0}, "on_each_pair's_order": {"agree": 1, "disagree": 0}, "mean_difference": 0.135, "mean_absolute_difference_as_percent_of_the_mean_size": 9.3, "mean_absolute_difference_in_changes_between_members_as_percent_of_their_mean_size": 0.5}, "rev-vdW-DF2 against r²SCAN+rVV10": {"on_each_member's_sign": {"agree": 2, "disagree": 0}, "on_each_pair's_order": {"agree": 1, "disagree": 0}, "mean_difference": 0.15, "mean_absolute_difference_as_percent_of_the_mean_size": 10.3, "mean_absolute_difference_in_changes_between_members_as_percent_of_their_mean_size": 8.3}, "ωB97M-V against r²SCAN+rVV10": {"on_each_member's_sign": {"agree": 2, "disagree": 0}, "on_each_pair's_order": {"agree": 1, "disagree": 0}, "mean_difference": 0.08, "mean_absolute_difference_as_percent_of_the_mean_size": 5.5, "mean_absolute_difference_in_changes_between_members_as_percent_of_their_mean_size": 0.0}, "RPBE against r²SCAN+rVV10": {"on_each_member's_sign": {"agree": 1, "disagree": 1}, "on_each_pair's_order": {"agree": 1, "disagree": 0}, "mean_difference": 0.79, "mean_absolute_difference_as_percent_of_the_mean_size": 54.3, "mean_absolute_difference_in_changes_between_members_as_percent_of_their_mean_size": 8.3}}}, {"quantity": "the energy for the atom to leave with its ligands, in eV", "methods_and_checks": ["A model of a step in thermal atomic layer etching. Materials and reagents are varied systematically, so this pair needn't be a known or workable etch. Each value is the energy of its equation's right side less the left, so a large positive one is a very unfavourable step. What isn't in square brackets is a gas. Each gas is the one written molecule, though some would condense or form dimers, as those of Al and Ga do strongly. Plane-wave PAW DFT, with no zero-point terms. Learned potentials proposed the structures, r²SCAN+rVV10 converged them, and any other method is a single point on those. RPBE has no dispersion term, so can put a state that dispersion binds, as it does a large adsorbed molecule, far too high. This sort of step hasn't been checked against measurements on surfaces. With two or more ligands on the atom, one search alone can miss a far lower form. "], "members": [{"member": "1", "note": "[Ga with 1 NH₃] → [vacancy] + GaF₃(NH₃). In r²SCAN+rVV10 the vacancy can heal by 1.1 eV.", "r²SCAN+rVV10": 5.57, "HSE06-D3(BJ)": 4.98, "rev-vdW-DF2": 4.49, "RPBE": 2.64, "ωB97M-V": 5.34}, {"member": "2", "note": "[Ga with 2 NH₃] → [vacancy] + GaF₃(NH₃)₂. By a learned potential, the surface with 2 NH₃ on its Ga atom is metastable by about 1.9 eV. In r²SCAN+rVV10 the vacancy can heal by 1.1 eV.", "r²SCAN+rVV10": 4.92, "HSE06-D3(BJ)": 4.3, "rev-vdW-DF2": 3.92, "RPBE": 1.69, "ωB97M-V": 4.68}], "agreement": {"margin": 0.03, "all methods but RPBE": {"on_each_member's_sign": {"agree": 2, "disagree": 0}, "on_each_pair's_order": {"agree": 1, "disagree": 0}}, "all methods": {"on_each_member's_sign": {"agree": 2, "disagree": 0}, "on_each_pair's_order": {"agree": 1, "disagree": 0}}, "HSE06-D3(BJ) against r²SCAN+rVV10": {"on_each_member's_sign": {"agree": 2, "disagree": 0}, "on_each_pair's_order": {"agree": 1, "disagree": 0}, "mean_difference": -0.605, "mean_absolute_difference_as_percent_of_the_mean_size": 11.5, "mean_absolute_difference_in_changes_between_members_as_percent_of_their_mean_size": 4.6}, "rev-vdW-DF2 against r²SCAN+rVV10": {"on_each_member's_sign": {"agree": 2, "disagree": 0}, "on_each_pair's_order": {"agree": 1, "disagree": 0}, "mean_difference": -1.04, "mean_absolute_difference_as_percent_of_the_mean_size": 19.8, "mean_absolute_difference_in_changes_between_members_as_percent_of_their_mean_size": 12.3}, "ωB97M-V against r²SCAN+rVV10": {"on_each_member's_sign": {"agree": 2, "disagree": 0}, "on_each_pair's_order": {"agree": 1, "disagree": 0}, "mean_difference": -0.235, "mean_absolute_difference_as_percent_of_the_mean_size": 4.5, "mean_absolute_difference_in_changes_between_members_as_percent_of_their_mean_size": 1.5}, "RPBE against r²SCAN+rVV10": {"on_each_member's_sign": {"agree": 2, "disagree": 0}, "on_each_pair's_order": {"agree": 1, "disagree": 0}, "mean_difference": -3.08, "mean_absolute_difference_as_percent_of_the_mean_size": 58.7, "mean_absolute_difference_in_changes_between_members_as_percent_of_their_mean_size": 46.2}}}, {"quantity": "the energy of the whole removal from this site, in eV", "methods_and_checks": ["A model of a step in thermal atomic layer etching. Materials and reagents are varied systematically, so this pair needn't be a known or workable etch. Each value is the energy of its equation's right side less the left, so a large positive one is a very unfavourable step. What isn't in square brackets is a gas. Each gas is the one written molecule, though some would condense or form dimers, as those of Al and Ga do strongly. Plane-wave PAW DFT, with no zero-point terms. Learned potentials proposed the structures, r²SCAN+rVV10 converged them, and any other method is a single point on those. RPBE has no dispersion term, so can put a state that dispersion binds, as it does a large adsorbed molecule, far too high. This sort of step hasn't been checked against measurements on surfaces. With two or more ligands on the atom, one search alone can miss a far lower form. "], "members": [{"member": "1", "note": "[surface] + NH₃ → [vacancy] + GaF₃(NH₃). In r²SCAN+rVV10 the vacancy can heal by 1.1 eV.", "r²SCAN+rVV10": 3.02, "HSE06-D3(BJ)": 2.58, "rev-vdW-DF2": 2.19, "RPBE": 0.98, "ωB97M-V": 2.89}, {"member": "2", "note": "[surface] + 2 NH₃ → [vacancy] + GaF₃(NH₃)₂. In r²SCAN+rVV10 the vacancy can heal by 1.1 eV.", "r²SCAN+rVV10": 2.01, "HSE06-D3(BJ)": 1.66, "rev-vdW-DF2": 1.31, "RPBE": 0.36, "ωB97M-V": 1.94}], "agreement": {"margin": 0.03, "all methods but RPBE": {"on_each_member's_sign": {"agree": 2, "disagree": 0}, "on_each_pair's_order": {"agree": 1, "disagree": 0}}, "all methods": {"on_each_member's_sign": {"agree": 2, "disagree": 0}, "on_each_pair's_order": {"agree": 1, "disagree": 0}}, "HSE06-D3(BJ) against r²SCAN+rVV10": {"on_each_member's_sign": {"agree": 2, "disagree": 0}, "on_each_pair's_order": {"agree": 1, "disagree": 0}, "mean_difference": -0.395, "mean_absolute_difference_as_percent_of_the_mean_size": 15.7, "mean_absolute_difference_in_changes_between_members_as_percent_of_their_mean_size": 8.9}, "rev-vdW-DF2 against r²SCAN+rVV10": {"on_each_member's_sign": {"agree": 2, "disagree": 0}, "on_each_pair's_order": {"agree": 1, "disagree": 0}, "mean_difference": -0.765, "mean_absolute_difference_as_percent_of_the_mean_size": 30.4, "mean_absolute_difference_in_changes_between_members_as_percent_of_their_mean_size": 12.9}, "ωB97M-V against r²SCAN+rVV10": {"on_each_member's_sign": {"agree": 2, "disagree": 0}, "on_each_pair's_order": {"agree": 1, "disagree": 0}, "mean_difference": -0.1, "mean_absolute_difference_as_percent_of_the_mean_size": 4.0, "mean_absolute_difference_in_changes_between_members_as_percent_of_their_mean_size": 5.9}, "RPBE against r²SCAN+rVV10": {"on_each_member's_sign": {"agree": 2, "disagree": 0}, "on_each_pair's_order": {"agree": 1, "disagree": 0}, "mean_difference": -1.84, "mean_absolute_difference_as_percent_of_the_mean_size": 73.4, "mean_absolute_difference_in_changes_between_members_as_percent_of_their_mean_size": 38.6}}}, {"quantity": "the energy of the whole removal from the bulk crystal, in eV", "methods_and_checks": ["A model of a step in thermal atomic layer etching. Materials and reagents are varied systematically, so this pair needn't be a known or workable etch. Each value is the energy of its equation's right side less the left, so a large positive one is a very unfavourable step. What isn't in square brackets is a gas. Each gas is the one written molecule, though some would condense or form dimers, as those of Al and Ga do strongly. Plane-wave PAW DFT, with no zero-point terms. Learned potentials proposed the structures, r²SCAN+rVV10 converged them, and any other method is a single point on those. RPBE has no dispersion term, so can put a state that dispersion binds, as it does a large adsorbed molecule, far too high. This sort of step hasn't been checked against measurements on surfaces. With two or more ligands on the atom, one search alone can miss a far lower form. "], "members": [{"member": "1", "note": "[Ga's share of the crystal] + NH₃ → GaF₃(NH₃).", "r²SCAN+rVV10": 1.19, "HSE06-D3(BJ)": 0.87, "rev-vdW-DF2": 0.67, "RPBE": -0.16, "ωB97M-V": 1.09}, {"member": "2", "note": "[Ga's share of the crystal] + 2 NH₃ → GaF₃(NH₃)₂.", "r²SCAN+rVV10": 0.18, "HSE06-D3(BJ)": -0.04, "rev-vdW-DF2": -0.2, "RPBE": -0.79, "ωB97M-V": 0.14}], "agreement": {"margin": 0.03, "all methods but RPBE": {"on_each_member's_sign": {"agree": 1, "disagree": 1}, "on_each_pair's_order": {"agree": 1, "disagree": 0}}, "all methods": {"on_each_member's_sign": {"agree": 0, "disagree": 2}, "on_each_pair's_order": {"agree": 1, "disagree": 0}}, "HSE06-D3(BJ) against r²SCAN+rVV10": {"on_each_member's_sign": {"agree": 1, "disagree": 1}, "on_each_pair's_order": {"agree": 1, "disagree": 0}, "mean_difference": -0.27, "mean_absolute_difference_as_percent_of_the_mean_size": 39.4, "mean_absolute_difference_in_changes_between_members_as_percent_of_their_mean_size": 9.9}, "rev-vdW-DF2 against r²SCAN+rVV10": {"on_each_member's_sign": {"agree": 1, "disagree": 1}, "on_each_pair's_order": {"agree": 1, "disagree": 0}, "mean_difference": -0.45, "mean_absolute_difference_as_percent_of_the_mean_size": 65.7, "mean_absolute_difference_in_changes_between_members_as_percent_of_their_mean_size": 13.9}, "ωB97M-V against r²SCAN+rVV10": {"on_each_member's_sign": {"agree": 2, "disagree": 0}, "on_each_pair's_order": {"agree": 1, "disagree": 0}, "mean_difference": -0.07, "mean_absolute_difference_as_percent_of_the_mean_size": 10.2, "mean_absolute_difference_in_changes_between_members_as_percent_of_their_mean_size": 5.9}, "RPBE against r²SCAN+rVV10": {"on_each_member's_sign": {"agree": 0, "disagree": 2}, "on_each_pair's_order": {"agree": 1, "disagree": 0}, "mean_difference": -1.16, "mean_absolute_difference_as_percent_of_the_mean_size": 169.3, "mean_absolute_difference_in_changes_between_members_as_percent_of_their_mean_size": 37.6}}}]}